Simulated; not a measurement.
{"material": "I-42d SiO₂(100) on Pnnm InS(010)", "family": "junctions of semiconductors and insulators", "design": {"substrate": "InS", "film": "SiO2 I-42d", "fit": 1}, "method": "One abrupt interface between two stoichiometric slabs in vacuum, at 0 K, with the film strained to the substrate. Indices are on the axes of each space group's standard setting. Each crystal was relaxed beforehand in r²SCAN+rVV10 in VASP. The learned potential PET-MAD ranked its faces and endings, and with D3 chose the arrangement, and but for magnetic metals and some other magnets set the film's thinning and inner displacements and each slab's far face, which DFT holds as they are. r²SCAN+rVV10 in our DFT code (PAW, 480 eV, dipole correction) relaxed up to 6 Å on each side of the interface, and the same atoms of each slab alone, for up to three pairs of endings. The values are those of the pair with the highest work of separation less the cost of its two cuts, which is the potential's less what the bare slabs gain in DFT. That pair's bare film is then compared, by its shape, with a table, made once beforehand, of the substrates that this library's calculations relaxed for the same cut of its face. Here the most like of them lies clearly above the lowest in a cell that tiles this one, of those with no more paired anions. So the film is also started from that lowest slab, strained to fit, and relaxed and run in the same way as the search's. It ends 0.61 J/m² lower, so the work of separation, the film's bare levels and the dipole are that film's. The field that carries the film's band edges to the interface in the joined cell is still fitted with the search's own film. Band edges are those of the unstrained bulk crystals in HSE06, plus any spin–orbit shift, lined up by the atoms' potentials in each slab's middle, and followed to the interface along any field there. The spin–orbit shifts of InS are from r²SCAN in VASP.", "check_against_measurements": {"summary": "The valence offsets were compared with published measurements on 103 pairs, whatever face was measured, and the conduction offsets on 40, many of them derived from measured gaps. They were 0.91 and 0.93 eV off (root mean square). Half of the valence offsets were within 0.38 eV, but 19 missed by over 1 eV, and the worst by 3.9 eV. Sorted afterwards, those with a face that is said to be made neutral by a partly filled plane, or with a warning of a field, did no better than predicting no change, and those with a gap of over 6 eV were about 1.2 eV off. The work and the dipole are unchecked. About a fifth of the library was added after this comparison: most of its magnets, ordered alloys and semimetals, every crystal of over 24 atoms, and those with Pr, Nd or a noble gas.", "properties": {"valence offset": {"bar": "missed, with a mean error in a change of 0.92 eV, against a bar of 0.35 and 1.76 for predicting no change", "least_change_taken_as_resolved": "0.95 eV"}, "conduction offset": {"bar": "missed, with a mean error in a change of 0.70 eV, against a bar of 0.35 and 1.42 for predicting no change", "least_change_taken_as_resolved": "0.95 eV"}}}, "known_limit": "Our DFT code often warns that a k-mesh, which is shifted off Γ, lacks the crystal's symmetry. For 107 bulk crystals with that warning, the HSE06 gaps were within 0.1 eV of VASP's. Its effect on the slabs is untested.", "warnings": ["Nothing tests how far the two crystals would react in time, or whether this interface could be grown. Other faces, endings or oxygen contents can give very different values."], "caution": "Some of these results are doubtful; see the notes after them.", "substrate": {"formula": "InS", "space_group": "Pnnm", "lattice_lengths_A": [4.488, 10.7, 3.954], "face": "(010)", "cells_in_the_ending": 1, "outer_planes_before_relaxing": "S, In at 0.4 Å, In at 2.9 Å", "on_the_relaxed_bare_face": "each element's outermost atom lies at a depth of 0.0 Å for S and 1.0 Å for In", "hse06_gap_eV": 1.83, "r2scan_rvv10_gap_without_spin_orbit_coupling_eV": 1.48, "spin_orbit_coupling_included": true, "bare_ionisation_energy_eV": 7.05, "bare_electron_affinity_eV": 5.22}, "film": {"formula": "SiO2", "space_group": "I-42d", "lattice_lengths_A": [4.886, 4.886, 7.298], "face": "(100)", "cells_in_the_ending": 1, "outer_planes_before_relaxing": "O, O at 0.7 Å, Si₂ at 1.2 Å, O at 1.7 Å (the cut goes through a plane of O₂, and leaves it partly filled, with O)", "on_the_relaxed_bare_face": "each element's outermost atom lies at a depth of 0.0 Å for O and 1.2 Å for Si", "note": "The lattice lengths are the unstrained crystal's, and the bare levels the strained film's.", "hse06_gap_eV": 7.83, "r2scan_rvv10_gap_without_spin_orbit_coupling_eV": 6.53, "spin_orbit_coupling_included": false, "bare_ionisation_energy_eV": 9.75, "bare_electron_affinity_eV": 1.92}, "fit": "3 cells of SiO₂(100) on 6 of InS(010), with [011] along [100], in 106.5 Å² and 264 atoms; the film is strained by +3.4% and −3.7% in the plane and +0.2% along its normal", "values": {"valence_offset_eV": -3.39, "conduction_offset_eV": 2.61, "work_of_separation_J_per_m2": 0.81, "shortest_distance_across_A": 2.04, "interface_dipole_eV": -0.69, "alignment": "straddling (type I), with the lower conduction edge in InS and the higher valence edge in InS"}, "standard_errors": {}, "definitions": {"valence_offset_eV": "The film's valence edge less the substrate's.", "conduction_offset_eV": "The film's conduction edge less the substrate's.", "work_of_separation_J_per_m2": "The energy to part the interface into two relaxed slabs, with the film still strained.", "shortest_distance_across_A": "The shortest distance between an atom of the substrate and one of the film.", "interface_dipole_eV": "How far joining raises the film's levels against the substrate's, from where a common vacuum level puts them."}, "search": ["the learned potential PET-MAD, with D3's dispersion, relaxed 32 placings, and has a work of separation of 1.39 J/m² for this one, against its own bare slabs", "InS ends, before relaxing and in one cell of its face, in S, In at 0.4 Å, In at 2.9 Å", "SiO₂ ends, before relaxing and in one cell of its face, in O, O at 0.7 Å, Si₂ at 1.2 Å, O at 1.7 Å (the cut goes through a plane of O₂, and leaves it partly filled, with O)"], "other_endings": [], "bonding": "shortest distance across 2.04 Å (O–In, the film's atom first); contacts within 1.17 times their covalent radii and 0.7 Å of both atoms' shortest: O–In 5.6 per nm² at 2.04–2.42 Å, Si–S 2.8 per nm² at 2.11–2.14 Å", "structure": {"cell_A": [[0.0, 8.975, 0.0], [-11.863, 0.0, 0.0], [0.0, 0.0, 60.48]], "symbols": "S In In S S In In S S In In S S In In S S In In S S In In S S In In S S In In S S In In S S In In S S In In S S In In S S In In S S In In S S In In S S In In S S In In S S In In S S In In S S In In S S In In S S In In S S In In S S In In S S In In S S In In S S In In S S In In S S In In S S In In S O O Si Si O O O O Si Si O O O O Si Si O O O O Si Si O O O O Si Si O O O O Si Si O O O O Si Si O O O O Si Si O O O O Si Si O O O O Si Si O O O O Si Si O O O O Si Si O O O O Si Si O O O O Si Si O O O O Si Si O O O O Si Si O O O O Si Si O O O O Si Si O O O O Si Si O O O O Si Si O O O O Si Si O O O O Si Si O O O O Si Si O O O O Si Si O O", "substrate_atoms": 120, "positions_from_the_learned_potential_A": [[-5.95, 1.84, 7.31], [-7.93, 0.79, 8.3], [-7.91, 3.92, 10.73], [-5.93, 2.33, 11.06], [-7.91, 0.08, 13.16], [-5.93, 1.68, 13.52], [-5.93, 2.8, 16.07], [-7.91, 4.4, 16.43], [-5.93, 2.16, 18.51], [-7.91, 0.56, 18.87], [-7.91, 3.93, 21.42], [-5.93, 2.33, 21.78], [-7.91, 0.08, 23.86], [-5.93, 1.68, 24.22], [-5.93, 2.8, 26.77], [-7.91, 4.4, 27.13], [-5.95, 2.13, 29.15], [-7.97, 0.54, 29.48], [-7.91, 3.74, 32.06], [-6.17, 1.91, 32.44], [-5.95, 6.33, 7.31], [-7.93, 5.27, 8.3], [-7.91, 8.41, 10.73], [-5.93, 6.82, 11.06], [-7.91, 4.57, 13.16], [-5.93, 6.17, 13.52], [-5.93, 7.29, 16.07], [-7.91, 8.89, 16.43], [-5.93, 6.65, 18.51], [-7.91, 5.05, 18.87], [-7.91, 8.42, 21.42], [-5.93, 6.82, 21.78], [-7.91, 4.57, 23.86], [-5.93, 6.17, 24.22], [-5.93, 7.29, 26.77], [-7.91, 8.89, 27.13], [-5.93, 6.66, 29.25], [-7.9, 5.01, 29.58], [-7.56, 8.82, 32.04], [-5.72, 7.42, 32.93], [-1.99, 1.84, 7.31], [-3.97, 0.79, 8.3], [-3.95, 3.92, 10.73], [-1.98, 2.33, 11.06], [-3.95, 0.08, 13.16], [-1.98, 1.68, 13.52], [-1.98, 2.8, 16.07], [-3.95, 4.4, 16.43], [-1.98, 2.16, 18.51], [-3.95, 0.56, 18.87], [-3.95, 3.93, 21.42], [-1.98, 2.33, 21.78], [-3.95, 0.08, 23.86], [-1.98, 1.68, 24.22], [-1.98, 2.8, 26.77], [-3.95, 4.4, 27.13], [-1.99, 2.21, 29.24], [-3.98, 0.57, 29.57], [-4.47, 3.82, 32.03], [-1.76, 3.62, 32.87], [-1.99, 6.33, 7.31], [-3.97, 5.27, 8.3], [-3.95, 8.41, 10.73], [-1.98, 6.82, 11.06], [-3.95, 4.57, 13.16], [-1.98, 6.17, 13.52], [-1.98, 7.29, 16.07], [-3.95, 8.89, 16.43], [-1.98, 6.65, 18.51], [-3.95, 5.05, 18.87], [-3.95, 8.42, 21.42], [-1.98, 6.82, 21.78], [-3.95, 4.57, 23.86], [-1.98, 6.17, 24.22], [-1.98, 7.29, 26.77], [-3.95, 8.89, 27.13], [-1.99, 6.62, 29.2], [-3.97, 5.08, 29.56], [-3.61, 8.68, 32.17], [-1.96, 6.94, 32.62], [-9.9, 1.84, 7.31], [-0.02, 0.79, 8.3], [-11.86, 3.92, 10.73], [-9.89, 2.33, 11.06], [0.0, 0.08, 13.16], [-9.89, 1.68, 13.52], [-9.89, 2.8, 16.07], [0.0, 4.4, 16.43], [-9.89, 2.16, 18.51], [0.0, 0.56, 18.87], [0.0, 3.93, 21.42], [-9.89, 2.33, 21.78], [0.0, 0.08, 23.86], [-9.89, 1.68, 24.22], [-9.89, 2.8, 26.77], [0.0, 4.4, 27.13], [-9.92, 2.16, 29.26], [-0.05, 0.55, 29.6], [-11.49, 4.89, 32.35], [-9.69, 3.93, 33.66], [-9.9, 6.33, 7.31], [-0.02, 5.27, 8.3], [-11.86, 8.41, 10.73], [-9.89, 6.82, 11.06], [0.0, 4.57, 13.16], [-9.89, 6.17, 13.52], [-9.89, 7.29, 16.07], [0.0, 8.89, 16.43], [-9.89, 6.65, 18.51], [0.0, 5.05, 18.87], [0.0, 8.42, 21.42], [-9.89, 6.82, 21.78], [0.0, 4.57, 23.86], [-9.89, 6.17, 24.22], [-9.89, 7.29, 26.77], [0.0, 8.89, 27.13], [-9.83, 6.68, 29.23], [-11.83, 5.07, 29.58], [-0.0, 8.35, 32.15], [-9.75, 0.9, 32.82], [-1.97, 4.38, 53.17], [-10.29, 3.98, 52.26], [-9.88, 2.35, 52.0], [-10.81, 5.18, 51.42], [-0.43, 5.64, 51.3], [-9.78, 6.08, 50.63], [-10.74, 2.07, 50.62], [-10.29, 8.55, 49.77], [-9.79, 7.1, 49.32], [-10.74, 1.08, 49.36], [-8.29, 7.06, 48.75], [-1.86, 4.59, 48.19], [-10.76, 6.47, 48.2], [-10.27, 4.04, 47.32], [-1.88, 5.56, 46.89], [-10.75, 5.52, 46.89], [-0.38, 5.54, 46.29], [-9.78, 6.07, 45.72], [-10.75, 2.01, 45.72], [-10.27, 8.53, 44.88], [-9.79, 7.05, 44.44], [-10.75, 1.04, 44.44], [-8.29, 7.04, 43.84], [-1.87, 4.58, 43.28], [-10.75, 6.5, 43.28], [-10.27, 4.04, 42.43], [-1.88, 5.56, 41.99], [-10.75, 5.52, 41.99], [-0.38, 5.54, 41.39], [-9.78, 6.07, 40.83], [-10.75, 2.01, 40.83], [-10.27, 8.53, 39.98], [-9.79, 7.05, 39.54], [-10.75, 1.04, 39.54], [-8.29, 7.03, 38.94], [-1.86, 4.53, 38.36], [-10.73, 6.45, 38.38], [-10.32, 3.98, 37.49], [-1.83, 5.55, 37.11], [-10.72, 5.49, 37.1], [-0.35, 5.59, 36.51], [-9.76, 5.97, 35.9], [-10.74, 1.92, 35.88], [-10.28, 8.38, 35.33], [-9.82, 6.97, 34.63], [-10.75, 0.82, 34.72], [-8.25, 7.02, 34.13], [-10.8, 6.79, 33.33], [-5.93, 7.37, 53.17], [-2.38, 6.98, 52.26], [-1.97, 5.35, 52.0], [-2.9, 8.17, 51.42], [-4.38, 8.63, 51.3], [-1.87, 0.1, 50.63], [-2.83, 5.06, 50.62], [-2.38, 2.57, 49.77], [-1.88, 1.11, 49.32], [-2.83, 4.07, 49.36], [-0.38, 1.08, 48.75], [-5.81, 7.59, 48.19], [-2.85, 0.49, 48.2], [-2.36, 7.03, 47.32], [-5.83, 8.55, 46.89], [-2.84, 8.51, 46.89], [-4.34, 8.53, 46.29], [-1.87, 0.09, 45.72], [-2.85, 5.0, 45.72], [-2.36, 2.55, 44.88], [-1.88, 1.07, 44.44], [-2.84, 4.03, 44.44], [-0.38, 1.06, 43.84], [-5.82, 7.57, 43.28], [-2.85, 0.52, 43.28], [-2.36, 7.03, 42.43], [-5.83, 8.55, 41.99], [-2.84, 8.51, 41.99], [-4.34, 8.53, 41.39], [-1.87, 0.09, 40.83], [-2.85, 5.0, 40.83], [-2.36, 2.55, 39.98], [-1.88, 1.07, 39.54], [-2.84, 4.03, 39.54], [-0.38, 1.06, 38.93], [-5.86, 7.63, 38.37], [-2.86, 0.48, 38.41], [-2.43, 6.96, 37.61], [-5.81, 8.64, 37.11], [-2.84, 8.45, 37.15], [-4.32, 8.51, 36.5], [-1.82, 8.9, 36.0], [-2.68, 5.02, 35.83], [-2.16, 2.47, 35.55], [-1.94, 1.01, 34.81], [-2.65, 3.81, 34.78], [-0.42, 0.83, 34.1], [-3.1, 0.89, 33.74], [-9.88, 1.39, 53.17], [-6.34, 0.99, 52.26], [-5.93, 8.34, 52.0], [-6.86, 2.19, 51.42], [-8.34, 2.65, 51.3], [-5.83, 3.09, 50.63], [-6.79, 8.06, 50.62], [-6.33, 5.56, 49.77], [-5.83, 4.1, 49.32], [-6.79, 7.06, 49.36], [-4.33, 4.07, 48.75], [-9.77, 1.6, 48.19], [-6.81, 3.48, 48.2], [-6.32, 1.05, 47.32], [-9.79, 2.56, 46.89], [-6.79, 2.53, 46.89], [-8.29, 2.55, 46.29], [-5.82, 3.08, 45.72], [-6.8, 8.0, 45.72], [-6.32, 5.54, 44.88], [-5.83, 4.06, 44.44], [-6.79, 7.02, 44.44], [-4.34, 4.05, 43.84], [-9.78, 1.59, 43.28], [-6.8, 3.51, 43.28], [-6.32, 1.05, 42.43], [-9.79, 2.56, 41.99], [-6.79, 2.53, 41.99], [-8.29, 2.55, 41.39], [-5.82, 3.08, 40.83], [-6.8, 8.0, 40.83], [-6.32, 5.54, 39.98], [-5.83, 4.06, 39.54], [-6.79, 7.02, 39.54], [-4.34, 4.05, 38.93], [-9.78, 1.56, 38.37], [-6.81, 3.56, 38.35], [-6.19, 1.17, 37.51], [-9.81, 2.51, 37.07], [-6.81, 2.59, 37.06], [-8.31, 2.49, 36.49], [-5.99, 3.2, 35.81], [-6.8, 8.23, 35.88], [-6.07, 5.78, 35.47], [-5.74, 4.36, 34.74], [-6.75, 7.08, 34.77], [-4.2, 3.97, 34.24], [-6.35, 4.57, 33.26]], "relaxed_positions_A": [[-5.95, 1.84, 7.31], [-7.93, 0.79, 8.3], [-7.91, 3.92, 10.73], [-5.93, 2.33, 11.06], [-7.91, 0.08, 13.16], [-5.93, 1.68, 13.52], [-5.93, 2.8, 16.07], [-7.91, 4.4, 16.43], [-5.93, 2.16, 18.51], [-7.91, 0.56, 18.87], [-7.91, 3.93, 21.42], [-5.93, 2.33, 21.78], [-7.91, 0.08, 23.86], [-5.93, 1.68, 24.22], [-5.93, 2.8, 26.77], [-7.91, 4.4, 27.13], [-5.95, 2.12, 29.16], [-7.98, 0.53, 29.48], [-7.96, 3.73, 32.08], [-6.22, 1.9, 32.52], [-5.95, 6.33, 7.31], [-7.93, 5.27, 8.3], [-7.91, 8.41, 10.73], [-5.93, 6.82, 11.06], [-7.91, 4.57, 13.16], [-5.93, 6.17, 13.52], [-5.93, 7.29, 16.07], [-7.91, 8.89, 16.43], [-5.93, 6.65, 18.51], [-7.91, 5.05, 18.87], [-7.91, 8.42, 21.42], [-5.93, 6.82, 21.78], [-7.91, 4.57, 23.86], [-5.93, 6.17, 24.22], [-5.93, 7.29, 26.77], [-7.91, 8.89, 27.13], [-5.93, 6.66, 29.24], [-7.9, 5.01, 29.59], [-7.53, 8.77, 32.03], [-5.68, 7.38, 32.93], [-1.99, 1.84, 7.31], [-3.97, 0.79, 8.3], [-3.95, 3.92, 10.73], [-1.98, 2.33, 11.06], [-3.95, 0.08, 13.16], [-1.98, 1.68, 13.52], [-1.98, 2.8, 16.07], [-3.95, 4.4, 16.43], [-1.98, 2.16, 18.51], [-3.95, 0.56, 18.87], [-3.95, 3.93, 21.42], [-1.98, 2.33, 21.78], [-3.95, 0.08, 23.86], [-1.98, 1.68, 24.22], [-1.98, 2.8, 26.77], [-3.95, 4.4, 27.13], [-1.98, 2.22, 29.25], [-3.96, 0.57, 29.56], [-4.54, 3.78, 32.0], [-1.79, 3.61, 32.85], [-1.99, 6.33, 7.31], [-3.97, 5.27, 8.3], [-3.95, 8.41, 10.73], [-1.98, 6.82, 11.06], [-3.95, 4.57, 13.16], [-1.98, 6.17, 13.52], [-1.98, 7.29, 16.07], [-3.95, 8.89, 16.43], [-1.98, 6.65, 18.51], [-3.95, 5.05, 18.87], [-3.95, 8.42, 21.42], [-1.98, 6.82, 21.78], [-3.95, 4.57, 23.86], [-1.98, 6.17, 24.22], [-1.98, 7.29, 26.77], [-3.95, 8.89, 27.13], [-2.0, 6.62, 29.22], [-3.98, 5.07, 29.55], [-3.55, 8.63, 32.16], [-1.88, 6.95, 32.76], [-9.9, 1.84, 7.31], [-0.02, 0.79, 8.3], [-11.86, 3.92, 10.73], [-9.89, 2.33, 11.06], [0.0, 0.08, 13.16], [-9.89, 1.68, 13.52], [-9.89, 2.8, 16.07], [0.0, 4.4, 16.43], [-9.89, 2.16, 18.51], [0.0, 0.56, 18.87], [0.0, 3.93, 21.42], [-9.89, 2.33, 21.78], [0.0, 0.08, 23.86], [-9.89, 1.68, 24.22], [-9.89, 2.8, 26.77], [0.0, 4.4, 27.13], [-9.92, 2.16, 29.25], [-0.05, 0.55, 29.58], [-11.52, 4.91, 32.35], [-9.75, 3.93, 33.67], [-9.9, 6.33, 7.31], [-0.02, 5.27, 8.3], [-11.86, 8.41, 10.73], [-9.89, 6.82, 11.06], [0.0, 4.57, 13.16], [-9.89, 6.17, 13.52], [-9.89, 7.29, 16.07], [0.0, 8.89, 16.43], [-9.89, 6.65, 18.51], [0.0, 5.05, 18.87], [0.0, 8.42, 21.42], [-9.89, 6.82, 21.78], [0.0, 4.57, 23.86], [-9.89, 6.17, 24.22], [-9.89, 7.29, 26.77], [0.0, 8.89, 27.13], [-9.83, 6.68, 29.22], [-11.82, 5.06, 29.58], [0.03, 8.37, 32.14], [-9.73, 0.9, 32.83], [-1.99, 4.37, 53.14], [-10.31, 3.97, 52.24], [-9.89, 2.34, 51.98], [-10.82, 5.17, 51.39], [-0.44, 5.63, 51.27], [-9.79, 6.07, 50.6], [-10.76, 2.06, 50.59], [-10.3, 8.54, 49.74], [-9.8, 7.08, 49.29], [-10.76, 1.07, 49.34], [-8.3, 7.05, 48.73], [-1.87, 4.58, 48.16], [-10.77, 6.46, 48.18], [-10.28, 4.03, 47.3], [-1.89, 5.54, 46.86], [-10.76, 5.51, 46.86], [-0.39, 5.53, 46.26], [-9.79, 6.06, 45.7], [-10.77, 2.0, 45.7], [-10.28, 8.52, 44.85], [-9.8, 7.04, 44.42], [-10.76, 1.02, 44.42], [-8.3, 7.03, 43.82], [-1.88, 4.57, 43.25], [-10.77, 6.49, 43.25], [-10.28, 4.03, 42.4], [-1.89, 5.54, 41.97], [-10.76, 5.51, 41.97], [-0.39, 5.53, 41.37], [-9.79, 6.06, 40.81], [-10.77, 2.0, 40.81], [-10.28, 8.52, 39.96], [-9.8, 7.04, 39.52], [-10.76, 1.02, 39.52], [-8.3, 7.02, 38.92], [-1.86, 4.52, 38.36], [-10.75, 6.44, 38.37], [-10.26, 3.98, 37.49], [-1.82, 5.52, 37.09], [-10.7, 5.48, 37.07], [-0.33, 5.53, 36.48], [-9.74, 6.0, 35.9], [-10.76, 1.92, 35.89], [-10.29, 8.4, 35.33], [-9.81, 6.99, 34.62], [-10.76, 0.84, 34.7], [-8.24, 7.04, 34.13], [-10.77, 6.79, 33.33], [-5.94, 7.36, 53.14], [-2.4, 6.96, 52.24], [-1.99, 5.33, 51.98], [-2.92, 8.16, 51.39], [-4.4, 8.62, 51.27], [-1.89, 0.09, 50.6], [-2.85, 5.05, 50.59], [-2.39, 2.55, 49.74], [-1.89, 1.1, 49.29], [-2.85, 4.06, 49.34], [-0.39, 1.07, 48.73], [-5.82, 7.57, 48.16], [-2.87, 0.47, 48.18], [-2.37, 7.02, 47.3], [-5.84, 8.53, 46.86], [-2.85, 8.5, 46.86], [-4.35, 8.52, 46.26], [-1.88, 0.08, 45.7], [-2.86, 4.99, 45.7], [-2.37, 2.53, 44.85], [-1.89, 1.05, 44.42], [-2.85, 4.01, 44.42], [-0.39, 1.04, 43.82], [-5.84, 7.56, 43.25], [-2.86, 0.5, 43.25], [-2.37, 7.02, 42.4], [-5.84, 8.53, 41.97], [-2.85, 8.5, 41.97], [-4.35, 8.52, 41.37], [-1.88, 0.08, 40.81], [-2.86, 4.99, 40.81], [-2.37, 2.53, 39.96], [-1.89, 1.05, 39.52], [-2.85, 4.01, 39.52], [-0.39, 1.04, 38.92], [-5.87, 7.62, 38.36], [-2.88, 0.45, 38.4], [-2.38, 6.95, 37.6], [-5.79, 8.62, 37.09], [-2.83, 8.43, 37.13], [-4.31, 8.46, 36.49], [-1.81, 8.92, 36.0], [-2.69, 5.02, 35.83], [-2.2, 2.47, 35.55], [-1.95, 1.02, 34.8], [-2.67, 3.81, 34.76], [-0.43, 0.86, 34.1], [-3.11, 0.86, 33.74], [-9.89, 1.38, 53.14], [-6.35, 0.98, 52.24], [-5.94, 8.32, 51.98], [-6.87, 2.18, 51.39], [-8.35, 2.64, 51.27], [-5.84, 3.08, 50.6], [-6.8, 8.04, 50.59], [-6.35, 5.55, 49.74], [-5.85, 4.09, 49.29], [-6.8, 7.05, 49.34], [-4.35, 4.06, 48.73], [-9.78, 1.59, 48.16], [-6.82, 3.47, 48.18], [-6.33, 1.04, 47.3], [-9.8, 2.55, 46.86], [-6.81, 2.52, 46.86], [-8.3, 2.54, 46.26], [-5.84, 3.07, 45.7], [-6.81, 7.98, 45.7], [-6.33, 5.53, 44.85], [-5.84, 4.05, 44.42], [-6.81, 7.01, 44.42], [-4.35, 4.03, 43.82], [-9.79, 1.57, 43.25], [-6.81, 3.5, 43.25], [-6.33, 1.04, 42.4], [-9.8, 2.55, 41.97], [-6.81, 2.52, 41.97], [-8.3, 2.54, 41.37], [-5.84, 3.07, 40.81], [-6.81, 7.98, 40.81], [-6.33, 5.53, 39.96], [-5.84, 4.05, 39.52], [-6.81, 7.01, 39.52], [-4.35, 4.04, 38.92], [-9.78, 1.56, 38.37], [-6.84, 3.53, 38.36], [-6.15, 1.16, 37.52], [-9.79, 2.5, 37.06], [-6.8, 2.57, 37.06], [-8.3, 2.43, 36.48], [-5.98, 3.21, 35.84], [-6.79, 8.24, 35.88], [-6.08, 5.79, 35.5], [-5.76, 4.37, 34.75], [-6.74, 7.08, 34.76], [-4.23, 3.99, 34.23], [-6.42, 4.57, 33.3]], "largest_force_eV_per_A": 0.034}, "notes_on_the_results": {"warnings": ["The slab of SiO₂ carries a field, by which its levels are put 0.33 eV higher at the interface than in its middle. The values are less sure for that.", "Alone, the slab of SiO₂ has states deep in its gap, as a face that isn't fully reconstructed does. Its bare levels, the dipole and the work may therefore be far from a real surface's, and so may the line-up where the crystals hardly bond.", "The joined cell has rearranged, moving an atom of S in InS by 3.1 Å, and another search could end elsewhere.", "Alone, the slab of InS has rearranged, moving an atom of In by 1.4 Å. Its bare levels are that slab's, and the work is measured against it.", "Alone, the slab of SiO₂ has rearranged, moving an atom of O by 2.2 Å. Its bare levels are that slab's, and the work is measured against it.", "The joined cell is the search's own, and wasn't started again from the lower bare film, so it may not be the lowest. A lower one would have a higher work, and could have another line-up and dipole.", "The comparison with measurements had each search's own bare slabs and joined cell, so it doesn't test a work that is found this way.", "The comparison with measurements had no search of the whole zone, and took every spin–orbit shift from r²SCAN, so it doesn't test how the edges of InS are found here."]}, "run_times": ["structure search with the learned potential PET-MAD and D3 (264 atoms): 636 s on 16 vCPUs (Intel Xeon).", "r²SCAN+rVV10 potentials and edges of a bulk crystal in our DFT code, 2 runs (6 to 8 atoms): 6 to 10 s each on 16 vCPUs (AMD EPYC, Intel Xeon).", "HSE06 band edges of a bulk crystal in our DFT code, 2 runs (6 to 8 atoms): 8 s each on 16 vCPUs (AMD EPYC).", "r²SCAN+rVV10 relaxation of a slab in our DFT code, 3 runs (120 to 264 atoms): 183 to 884 s each on 16 vCPUs (AMD EPYC, Intel Xeon).", "r²SCAN+rVV10 single point of a slab in our DFT code (264 atoms): 248 s on 60 vCPUs (Intel Xeon).", "r²SCAN+rVV10 single point of a slab in our DFT code, 2 runs (120 to 144 atoms): 89 to 121 s each on 16 vCPUs (AMD EPYC).", "r²SCAN+rVV10 relaxation of the film that starts from the table's slab in our DFT code (144 atoms): 486 s on 16 vCPUs (Intel Xeon).", "r²SCAN+rVV10 single point of the film that starts from the table's slab in our DFT code (144 atoms): 118 s on 16 vCPUs (Intel Xeon).", "HSE06 band edges of InS, at listed points and over the zone, in our DFT code (8 atoms): 11 s on 16 vCPUs (AMD EPYC).", "HSE06 band edges of SiO₂, at listed points and over the zone, in our DFT code (6 atoms): 9 s on 16 vCPUs (AMD EPYC)."]}